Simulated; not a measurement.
{"series": "Reactions of MoO2I2 in the gas: exchange at Mo–I", "what_changes": "the other molecule", "about": "These values are gathered from the members' own records, and the series may have further members that aren't given here. A pair of members is compared in the methods that have both. The methods disagree on it if two put it in opposite orders, each by more than any stated margin, and it's otherwise too close to tell if one is within that margin. Signs are counted likewise. A percentage is null where the mean size is within the margin. Agreement between methods doesn't show that they're right.", "quantities": [{"quantity": "the reaction's enthalpy at 298 K, in kJ/mol", "methods_and_checks": ["Single points in def2-TZVPD in PySCF, on ωB97X-D3(BJ) structures (or in a few cases ωB97X-V's) that the learned potential OrbMol-v2 proposed, with harmonic thermal terms. Each is one reaction of free molecules in the gas, which was listed by rule, and the pair may react faster in another way. Against measurements on small molecules, ωB97M-V missed three of our five marks. Its reaction enthalpies are off by 7 kJ/mol on average (8%) in 27 cases with no transition metal, which passed, and by 20 (24%) in 14 with one, which missed. Its 16 rates of abstraction are off threefold on average, which passed. Its 12 other rates are off twentyfold, and their changes between like cases by 106%, which missed. The worst are its only two of transition metals: Ti(NMe2)4 with NH3 is ten million times too slow, for no known reason, and Fe(CO)4 with H2, which changes spin, 20,000 times too fast. Its 20 activation energies are off by 7 kJ/mol (42%), which missed. In that order CCSD(T), which lacks that Ti case, is off by 6%, 16%, elevenfold, eightfold and 21%. Four more cases have no calculated rate. Nearly all the rates are of silanes and germanes, and none is of Mo, W, Ru, Rh or Ir, nor of an exchange between centres, a silylation, an addition to an oxo or a transfer of O."], "members": [{"member": "MoO2I2 + (CH3)2NNH2 → MoO2(CH3N(CH3)NH)I + HI", "ωB97M-V": -14.0, "PW6B95-D3(BJ)": -1.4, "PBE0-D3(BJ)": -3.0, "r²SCAN-D4": -1.5}, {"member": "MoO2I2 + (CH3)3CNH2 → MoO2((CH3)3CNH)I + HI", "ωB97M-V": 10.7, "PW6B95-D3(BJ)": 19.7, "PBE0-D3(BJ)": 18.0, "r²SCAN-D4": 18.1}, {"member": "MoO2I2 + Al(C2H5)3 → MoO2(C2H5)I + Al(C2H5)2I", "note": "Its own record has doubts.", "ωB97M-V": -56.0, "PW6B95-D3(BJ)": -48.9, "PBE0-D3(BJ)": -52.0, "r²SCAN-D4": -47.4}, {"member": "MoO2I2 + Al(CH3)2Cl → MoO2ClI + Al(CH3)2I", "ωB97M-V": 12.6, "PW6B95-D3(BJ)": 16.4, "PBE0-D3(BJ)": 13.0, "r²SCAN-D4": 13.4}, {"member": "MoO2I2 + Al(CH3)3 → MoO2(CH3)I + Al(CH3)2I", "note": "Its own record has doubts.", "ωB97M-V": -40.3, "PW6B95-D3(BJ)": -30.8, "PBE0-D3(BJ)": -34.7, "r²SCAN-D4": -30.9}, {"member": "MoO2I2 + Al(N(CH3)2)3 → MoO2(N(CH3)2)I + Al(N(CH3)2)2I", "note": "Its own record has doubts.", "ωB97M-V": -63.0, "PW6B95-D3(BJ)": -56.9, "PBE0-D3(BJ)": -64.3, "r²SCAN-D4": -59.9}, {"member": "MoO2I2 + AlCl3 → MoO2ClI + AlCl2I", "ωB97M-V": 11.5, "PW6B95-D3(BJ)": 14.3, "PBE0-D3(BJ)": 11.7, "r²SCAN-D4": 12.6}, {"member": "MoO2I2 + AlH(CH3)2 → MoH(O)2I + Al(CH3)2I", "note": "Its own record has doubts.", "ωB97M-V": -35.9, "PW6B95-D3(BJ)": -22.3, "PBE0-D3(BJ)": -25.2, "r²SCAN-D4": -20.1}, {"member": "MoO2I2 + AlH3 → MoH(O)2I + AlH2I", "note": "Its own record has doubts.", "ωB97M-V": -26.3, "PW6B95-D3(BJ)": -13.5, "PBE0-D3(BJ)": -15.9, "r²SCAN-D4": -11.7}, {"member": "MoO2I2 + BCl3 → MoO2ClI + BCl2I", "note": "Its own record has doubts.", "ωB97M-V": 28.4, "PW6B95-D3(BJ)": 31.5, "PBE0-D3(BJ)": 29.5, "r²SCAN-D4": 27.6}, {"member": "MoO2I2 + BH3 → MoH(O)2I + BH2I", "note": "Its own record has doubts.", "ωB97M-V": 51.8, "PW6B95-D3(BJ)": 62.3, "PBE0-D3(BJ)": 59.1, "r²SCAN-D4": 64.0}, {"member": "MoO2I2 + CH3CH(CH3)OH → MoO2(CH3CH(CH3)O)I + HI", "ωB97M-V": -8.0, "PW6B95-D3(BJ)": 1.7, "PBE0-D3(BJ)": 2.5, "r²SCAN-D4": -5.5}, {"member": "MoO2I2 + CH3OH → MoO2(CH3O)I + HI", "ωB97M-V": 0.5, "PW6B95-D3(BJ)": 11.5, "PBE0-D3(BJ)": 11.8, "r²SCAN-D4": 2.2}, {"member": "MoO2I2 + H2O2 → MoO2(OOH)I + HI", "ωB97M-V": 10.6, "PW6B95-D3(BJ)": 21.8, "PBE0-D3(BJ)": 23.4, "r²SCAN-D4": 5.5}, {"member": "MoO2I2 + HCOOH → MoO2(HCOO)I + HI", "ωB97M-V": 19.2, "PW6B95-D3(BJ)": 33.1, "PBE0-D3(BJ)": 36.6, "r²SCAN-D4": 25.6}, {"member": "MoO2I2 + HCl → MoO2ClI + HI", "ωB97M-V": -2.0, "PW6B95-D3(BJ)": 3.8, "PBE0-D3(BJ)": 3.7, "r²SCAN-D4": -1.0}, {"member": "MoO2I2 + HN(CH3)2 → MoO2(N(CH3)2)I + HI", "ωB97M-V": 4.2, "PW6B95-D3(BJ)": 13.8, "PBE0-D3(BJ)": 11.0, "r²SCAN-D4": 8.2}, {"member": "MoO2I2 + N2H4 → MoO2(NH2NH)I + HI", "ωB97M-V": 7.7, "PW6B95-D3(BJ)": 19.1, "PBE0-D3(BJ)": 17.8, "r²SCAN-D4": 14.5}, {"member": "MoO2I2 + Si2Cl6 → MoO2(SiCl3)I + SiCl3I", "note": "Its own record has doubts.", "ωB97M-V": 38.9, "PW6B95-D3(BJ)": 48.4, "PBE0-D3(BJ)": 50.3, "r²SCAN-D4": 58.0}, {"member": "MoO2I2 + Si2H6 → MoH(O)2I + SiH3SiH2I", "ωB97M-V": 44.9, "PW6B95-D3(BJ)": 58.1, "PBE0-D3(BJ)": 55.2, "r²SCAN-D4": 63.4}, {"member": "MoO2I2 + Si2H6 → MoO2(SiH3)I + SiH3I", "note": "Its own record has doubts.", "ωB97M-V": 28.1, "PW6B95-D3(BJ)": 40.8, "PBE0-D3(BJ)": 41.8, "r²SCAN-D4": 50.1}, {"member": "MoO2I2 + SiCl4 → MoO2ClI + SiCl3I", "ωB97M-V": 20.0, "PW6B95-D3(BJ)": 21.7, "PBE0-D3(BJ)": 19.4, "r²SCAN-D4": 20.4}, {"member": "MoO2I2 + SiH(CH3)3 → MoH(O)2I + SiI(CH3)3", "ωB97M-V": 23.7, "PW6B95-D3(BJ)": 39.4, "PBE0-D3(BJ)": 35.0, "r²SCAN-D4": 43.0}, {"member": "MoO2I2 + SiH2Cl2 → MoH(O)2I + SiHCl2I", "ωB97M-V": 48.8, "PW6B95-D3(BJ)": 61.9, "PBE0-D3(BJ)": 59.0, "r²SCAN-D4": 65.8}, {"member": "MoO2I2 + SiH2Cl2 → MoO2(SiHCl2)I + HI", "note": "Its own record has doubts.", "ωB97M-V": 110.8, "PW6B95-D3(BJ)": 117.3, "PBE0-D3(BJ)": 113.3, "r²SCAN-D4": 125.7}, {"member": "MoO2I2 + SiH2Cl2 → MoO2ClI + SiH2ClI", "ωB97M-V": 16.9, "PW6B95-D3(BJ)": 19.6, "PBE0-D3(BJ)": 16.4, "r²SCAN-D4": 16.4}, {"member": "MoO2I2 + SiH3N(CH3)2 → MoO2(N(CH3)2)I + SiH3I", "ωB97M-V": -21.8, "PW6B95-D3(BJ)": -17.1, "PBE0-D3(BJ)": -23.3, "r²SCAN-D4": -22.1}, {"member": "MoO2I2 + SiH4 → MoO2(SiH3)I + HI", "note": "Its own record has doubts.", "ωB97M-V": 107.3, "PW6B95-D3(BJ)": 116.5, "PBE0-D3(BJ)": 111.9, "r²SCAN-D4": 123.6}, {"member": "MoO2I2 + SiHCl3 → MoO2(SiCl3)I + HI", "note": "Its own record has doubts.", "ωB97M-V": 112.0, "PW6B95-D3(BJ)": 117.6, "PBE0-D3(BJ)": 113.6, "r²SCAN-D4": 125.9}, {"member": "MoO2I2 + TiCl4 → MoO2ClI + TiCl3I", "ωB97M-V": 12.6, "PW6B95-D3(BJ)": 11.5, "PBE0-D3(BJ)": 11.3, "r²SCAN-D4": 9.9}, {"member": "MoO2I2 + Zn(C2H5)2 → MoO2(C2H5)I + Zn(C2H5)I", "ωB97M-V": -72.1, "PW6B95-D3(BJ)": -64.7, "PBE0-D3(BJ)": -66.9, "r²SCAN-D4": -61.2}], "agreement": {"margin": 4.0, "all methods": {"on_each_member's_sign": {"agree": 27, "disagree": 0, "too_close_to_tell": 4}, "on_each_pair's_order": {"agree": 409, "disagree": 11, "too_close_to_tell": 45}}, "PW6B95-D3(BJ) against ωB97M-V": {"on_each_member's_sign": {"agree": 27, "disagree": 0, "too_close_to_tell": 4}, "on_each_pair's_order": {"agree": 419, "disagree": 2, "too_close_to_tell": 44}, "mean_difference": 8.53, "mean_absolute_difference_as_percent_of_the_mean_size": 25.1, "mean_absolute_difference_in_changes_between_members_as_percent_of_their_mean_size": 9.8}, "PBE0-D3(BJ) against ωB97M-V": {"on_each_member's_sign": {"agree": 27, "disagree": 0, "too_close_to_tell": 4}, "on_each_pair's_order": {"agree": 416, "disagree": 6, "too_close_to_tell": 43}, "mean_difference": 6.39, "mean_absolute_difference_as_percent_of_the_mean_size": 19.7, "mean_absolute_difference_in_changes_between_members_as_percent_of_their_mean_size": 12.3}, "r²SCAN-D4 against ωB97M-V": {"on_each_member's_sign": {"agree": 28, "disagree": 0, "too_close_to_tell": 3}, "on_each_pair's_order": {"agree": 420, "disagree": 3, "too_close_to_tell": 42}, "mean_difference": 8.09, "mean_absolute_difference_as_percent_of_the_mean_size": 25.4, "mean_absolute_difference_in_changes_between_members_as_percent_of_their_mean_size": 18.0}}}, {"quantity": "the enthalpy of the fastest path's highest saddle over the free reactants at 298 K, in kJ/mol", "methods_and_checks": ["Single points in def2-TZVPD in PySCF, on ωB97X-D3(BJ) structures (or in a few cases ωB97X-V's) that the learned potential OrbMol-v2 proposed, with harmonic thermal terms. Each is one reaction of free molecules in the gas, which was listed by rule, and the pair may react faster in another way. Against measurements on small molecules, ωB97M-V missed three of our five marks. Its reaction enthalpies are off by 7 kJ/mol on average (8%) in 27 cases with no transition metal, which passed, and by 20 (24%) in 14 with one, which missed. Its 16 rates of abstraction are off threefold on average, which passed. Its 12 other rates are off twentyfold, and their changes between like cases by 106%, which missed. The worst are its only two of transition metals: Ti(NMe2)4 with NH3 is ten million times too slow, for no known reason, and Fe(CO)4 with H2, which changes spin, 20,000 times too fast. Its 20 activation energies are off by 7 kJ/mol (42%), which missed. In that order CCSD(T), which lacks that Ti case, is off by 6%, 16%, elevenfold, eightfold and 21%. Four more cases have no calculated rate. Nearly all the rates are of silanes and germanes, and none is of Mo, W, Ru, Rh or Ir, nor of an exchange between centres, a silylation, an addition to an oxo or a transfer of O."], "members": [{"member": "MoO2I2 + (CH3)2NNH2 → MoO2(CH3N(CH3)NH)I + HI", "ωB97M-V": 1.0, "PW6B95-D3(BJ)": 8.6, "PBE0-D3(BJ)": -4.2, "r²SCAN-D4": -2.1}, {"member": "MoO2I2 + (CH3)3CNH2 → MoO2((CH3)3CNH)I + HI", "ωB97M-V": 37.1, "PW6B95-D3(BJ)": 37.5, "PBE0-D3(BJ)": 23.2, "r²SCAN-D4": 22.9}, {"member": "MoO2I2 + Al(C2H5)3 → MoO2(C2H5)I + Al(C2H5)2I", "note": "Its own record has doubts.", "ωB97M-V": -36.0, "PW6B95-D3(BJ)": -53.6, "PBE0-D3(BJ)": -47.0, "r²SCAN-D4": -50.4}, {"member": "MoO2I2 + Al(CH3)3 → MoO2(CH3)I + Al(CH3)2I", "note": "Its own record has doubts.", "ωB97M-V": -32.3, "PW6B95-D3(BJ)": -45.5, "PBE0-D3(BJ)": -40.9, "r²SCAN-D4": -46.0}, {"member": "MoO2I2 + Al(N(CH3)2)3 → MoO2(N(CH3)2)I + Al(N(CH3)2)2I", "note": "Its own record has doubts.", "ωB97M-V": -49.6, "PW6B95-D3(BJ)": -50.4, "PBE0-D3(BJ)": -47.5, "r²SCAN-D4": -37.3}, {"member": "MoO2I2 + BCl3 → MoO2ClI + BCl2I", "note": "Its own record has doubts.", "ωB97M-V": 59.8, "PW6B95-D3(BJ)": 60.5, "PBE0-D3(BJ)": 57.5, "r²SCAN-D4": 66.7}, {"member": "MoO2I2 + CH3CH(CH3)OH → MoO2(CH3CH(CH3)O)I + HI", "ωB97M-V": 29.2, "PW6B95-D3(BJ)": 33.8, "PBE0-D3(BJ)": 26.0, "r²SCAN-D4": 18.8}, {"member": "MoO2I2 + CH3OH → MoO2(CH3O)I + HI", "ωB97M-V": 39.1, "PW6B95-D3(BJ)": 44.2, "PBE0-D3(BJ)": 37.0, "r²SCAN-D4": 28.3}, {"member": "MoO2I2 + H2O2 → MoO2(OOH)I + HI", "ωB97M-V": 41.1, "PW6B95-D3(BJ)": 45.2, "PBE0-D3(BJ)": 39.7, "r²SCAN-D4": 22.0}, {"member": "MoO2I2 + HCOOH → MoO2(HCOO)I + HI", "ωB97M-V": 46.0, "PW6B95-D3(BJ)": 51.2, "PBE0-D3(BJ)": 47.9, "r²SCAN-D4": 41.3}, {"member": "MoO2I2 + HCl → MoO2ClI + HI", "ωB97M-V": 60.2, "PW6B95-D3(BJ)": 56.3, "PBE0-D3(BJ)": 47.9, "r²SCAN-D4": 45.4}, {"member": "MoO2I2 + HN(CH3)2 → MoO2(N(CH3)2)I + HI", "ωB97M-V": 31.4, "PW6B95-D3(BJ)": 36.0, "PBE0-D3(BJ)": 18.1, "r²SCAN-D4": 12.8}, {"member": "MoO2I2 + N2H4 → MoO2(NH2NH)I + HI", "ωB97M-V": -2.7, "PW6B95-D3(BJ)": 5.4, "PBE0-D3(BJ)": -11.6, "r²SCAN-D4": -12.9}, {"member": "MoO2I2 + Si2Cl6 → MoO2(SiCl3)I + SiCl3I", "note": "Its own record has doubts.", "ωB97M-V": 233.2, "PW6B95-D3(BJ)": 201.8, "PBE0-D3(BJ)": 217.9, "r²SCAN-D4": 235.5}, {"member": "MoO2I2 + Si2H6 → MoH(O)2I + SiH3SiH2I", "ωB97M-V": 109.2, "PW6B95-D3(BJ)": 101.9, "PBE0-D3(BJ)": 97.6, "r²SCAN-D4": 111.9}, {"member": "MoO2I2 + SiCl4 → MoO2ClI + SiCl3I", "ωB97M-V": 128.8, "PW6B95-D3(BJ)": 119.3, "PBE0-D3(BJ)": 118.1, "r²SCAN-D4": 132.7}, {"member": "MoO2I2 + SiH(CH3)3 → MoH(O)2I + SiI(CH3)3", "ωB97M-V": 78.8, "PW6B95-D3(BJ)": 74.9, "PBE0-D3(BJ)": 69.3, "r²SCAN-D4": 83.1}, {"member": "MoO2I2 + SiH2Cl2 → MoH(O)2I + SiHCl2I", "ωB97M-V": 105.9, "PW6B95-D3(BJ)": 99.3, "PBE0-D3(BJ)": 93.8, "r²SCAN-D4": 109.0}, {"member": "MoO2I2 + SiH2Cl2 → MoO2(SiHCl2)I + HI", "note": "Its own record has doubts.", "ωB97M-V": 159.1, "PW6B95-D3(BJ)": 150.5, "PBE0-D3(BJ)": 141.9, "r²SCAN-D4": 154.5}, {"member": "MoO2I2 + SiH2Cl2 → MoO2ClI + SiH2ClI", "ωB97M-V": 104.4, "PW6B95-D3(BJ)": 98.0, "PBE0-D3(BJ)": 95.6, "r²SCAN-D4": 107.3}, {"member": "MoO2I2 + SiH3N(CH3)2 → MoO2(N(CH3)2)I + SiH3I", "ωB97M-V": 34.6, "PW6B95-D3(BJ)": 33.9, "PBE0-D3(BJ)": 30.4, "r²SCAN-D4": 40.4}, {"member": "MoO2I2 + SiH4 → MoO2(SiH3)I + HI", "note": "Its own record has doubts.", "ωB97M-V": 155.8, "PW6B95-D3(BJ)": 150.7, "PBE0-D3(BJ)": 140.5, "r²SCAN-D4": 152.5}, {"member": "MoO2I2 + SiHCl3 → MoO2(SiCl3)I + HI", "note": "Its own record has doubts.", "ωB97M-V": 166.7, "PW6B95-D3(BJ)": 158.6, "PBE0-D3(BJ)": 149.8, "r²SCAN-D4": 163.2}, {"member": "MoO2I2 + TiCl4 → MoO2ClI + TiCl3I", "ωB97M-V": 31.5, "PW6B95-D3(BJ)": 20.0, "PBE0-D3(BJ)": 27.0, "r²SCAN-D4": 33.8}, {"member": "MoO2I2 + Zn(C2H5)2 → MoO2(C2H5)I + Zn(C2H5)I", "ωB97M-V": 4.8, "PW6B95-D3(BJ)": -5.9, "PBE0-D3(BJ)": -0.1, "r²SCAN-D4": -1.0}], "agreement": {"margin": 4.0, "all methods": {"on_each_member's_sign": {"agree": 22, "disagree": 3}, "on_each_pair's_order": {"agree": 269, "disagree": 11, "too_close_to_tell": 20}}, "PW6B95-D3(BJ) against ωB97M-V": {"on_each_member's_sign": {"agree": 22, "disagree": 1, "too_close_to_tell": 2}, "on_each_pair's_order": {"agree": 278, "disagree": 1, "too_close_to_tell": 21}, "mean_difference": -4.2, "mean_absolute_difference_as_percent_of_the_mean_size": 10.4, "mean_absolute_difference_in_changes_between_members_as_percent_of_their_mean_size": 12.5}, "PBE0-D3(BJ) against ωB97M-V": {"on_each_member's_sign": {"agree": 22, "disagree": 0, "too_close_to_tell": 3}, "on_each_pair's_order": {"agree": 279, "disagree": 0, "too_close_to_tell": 21}, "mean_difference": -8.37, "mean_absolute_difference_as_percent_of_the_mean_size": 12.2, "mean_absolute_difference_in_changes_between_members_as_percent_of_their_mean_size": 8.4}, "r²SCAN-D4 against ωB97M-V": {"on_each_member's_sign": {"agree": 22, "disagree": 0, "too_close_to_tell": 3}, "on_each_pair's_order": {"agree": 275, "disagree": 7, "too_close_to_tell": 18}, "mean_difference": -4.19, "mean_absolute_difference_as_percent_of_the_mean_size": 11.1, "mean_absolute_difference_in_changes_between_members_as_percent_of_their_mean_size": 12.8}}}]}